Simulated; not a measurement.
{"series": "Adsorption of NHx on bare anatase TiO₂(101)", "what_changes": "the number of H", "about": "These values are gathered from the members' own records, and the series may have further members that aren't given here. A pair of members is compared in the methods that have both. The methods disagree on it if two put it in opposite orders, each by more than any stated margin, and it's otherwise too close to tell if one is within that margin. Signs are counted likewise. A percentage is null where the mean size is within the margin. Agreement between methods doesn't show that they're right.", "quantities": [{"quantity": "adsorption energy, in eV", "methods_and_checks": ["Plane-wave PAW DFT, with one adsorbate in a periodic slab's cell. A learned potential proposed the poses, r²SCAN+rVV10 relaxed the best, and the other functionals took its lowest structure, which they relaxed again on metals and left as it was elsewhere, so another form may be lower in them. Each value is for the lowest structure found in which the adsorbate stays whole, counted from the clean slab and the free adsorbate, and is negative for binding. A member that reacted in every start, or in effect in its lowest structure, is missing. Reactions weren't searched for and no barrier was calculated, so a member with no remark on a lower product may be only metastable too. Members can also differ in their cell, as each one's coverage shows, and unlike surfaces in their slab's thickness and in how fully they're ended."], "members": [{"member": "N", "note": "0.9 per nm²; N bonded to the surface's Ti at 1.96 Å; its class is unchecked against measurements", "r²SCAN+rVV10": -1.66, "rev-vdW-DF2": -2.01, "RPBE-D3": -1.83, "HSE06-D3": -1.68, "ωB97M-V": -1.36}, {"member": "NH", "note": "0.9 per nm²; N bonded to the surface's Ti at 2.02 Å, with 1 Ti–O bond of the slab opened; its class is unchecked against measurements", "r²SCAN+rVV10": -1.84, "rev-vdW-DF2": -2.08, "RPBE-D3": -1.85, "HSE06-D3": -1.92, "ωB97M-V": -1.8}, {"member": "NH2", "note": "0.9 per nm²; N bonded to the surface's Ti at 2.23 Å; its class is unchecked against measurements", "r²SCAN+rVV10": -1.12, "rev-vdW-DF2": -1.02, "RPBE-D3": -0.91, "HSE06-D3": -1.05, "ωB97M-V": -1.07}, {"member": "NH3", "note": "0.9 per nm²; N bonded to the surface's Ti at 2.27 Å", "r²SCAN+rVV10": -1.3, "rev-vdW-DF2": -1.16, "RPBE-D3": -1.13, "HSE06-D3": -1.27, "ωB97M-V": -1.28}], "agreement": {"margin": 0.05, "all methods": {"on_each_member's_sign": {"agree": 4, "disagree": 0}, "on_each_pair's_order": {"agree": 5, "disagree": 0, "too_close_to_tell": 1}}, "rev-vdW-DF2 against r²SCAN+rVV10": {"on_each_member's_sign": {"agree": 4, "disagree": 0}, "on_each_pair's_order": {"agree": 6, "disagree": 0}, "mean_difference": -0.0875, "mean_absolute_difference_as_percent_of_the_mean_size": 14.0, "mean_absolute_difference_in_changes_between_members_as_percent_of_their_mean_size": 71.8}, "RPBE-D3 against r²SCAN+rVV10": {"on_each_member's_sign": {"agree": 4, "disagree": 0}, "on_each_pair's_order": {"agree": 5, "disagree": 0, "too_close_to_tell": 1}, "mean_difference": 0.05, "mean_absolute_difference_as_percent_of_the_mean_size": 9.5, "mean_absolute_difference_in_changes_between_members_as_percent_of_their_mean_size": 52.4}, "HSE06-D3 against r²SCAN+rVV10": {"on_each_member's_sign": {"agree": 4, "disagree": 0}, "on_each_pair's_order": {"agree": 6, "disagree": 0}, "mean_difference": 0.0, "mean_absolute_difference_as_percent_of_the_mean_size": 3.4, "mean_absolute_difference_in_changes_between_members_as_percent_of_their_mean_size": 19.8}, "ωB97M-V against r²SCAN+rVV10": {"on_each_member's_sign": {"agree": 4, "disagree": 0}, "on_each_pair's_order": {"agree": 6, "disagree": 0}, "mean_difference": 0.102, "mean_absolute_difference_as_percent_of_the_mean_size": 6.9, "mean_absolute_difference_in_changes_between_members_as_percent_of_their_mean_size": 33.7}}}]}